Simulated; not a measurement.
{"series": "Ordered monolayers: R = undecyl; bare Ni(111); 3.85 molecules per nm²", "what_changes": "the head", "about": "These values are gathered from the members' own records, and the series may have further members that aren't given here. A pair of members is compared in the methods that have both. The methods disagree on it if two put it in opposite orders, each by more than any stated margin, and it's otherwise too close to tell if one is within that margin. Signs are counted likewise. A percentage is null where the mean size is within the margin. Agreement between methods doesn't show that they're right.", "quantities": [{"quantity": "the energy of the equation, per molecule, in eV", "methods_and_checks": ["Plane-wave PAW DFT in VASP 6.6.1, at 0 K with no vibrations. rev-vdW-DF2 relaxed the structures, and r²SCAN+rVV10, optB88-vdW and BEEF-vdW are single points on those. These calculations missed our marks against measured monolayers, as their changes of work function are off by 69 to 87%, mostly too negative, and their energies are unchecked. A second, harder search of 55 random layers found a packing over 0.1 eV lower for 3 of them, by up to 0.3 eV (16%). It moved their changes of work function, which depend strongly on the packing, by about 0.14 eV (12%) on average, and by up to 1.6 eV."], "members": [{"member": "R–COOH → RCOO* + ½ H₂", "rev-vdW-DF2": -1.71, "r²SCAN+rVV10": -2.03, "optB88-vdW": -2.18, "BEEF-vdW": -1.36}, {"member": "R–PO(OH)₂ → RPO₃H* + ½ H₂", "rev-vdW-DF2": -2.19, "r²SCAN+rVV10": -2.65, "optB88-vdW": -2.72, "BEEF-vdW": -1.47}, {"member": "R–SH → RS* + ½ H₂", "rev-vdW-DF2": -2.51, "r²SCAN+rVV10": -2.64, "optB88-vdW": -2.79, "BEEF-vdW": -1.9}], "agreement": {"margin": 0.1, "all methods": {"on_each_member's_sign": {"agree": 3, "disagree": 0}, "on_each_pair's_order": {"agree": 2, "disagree": 0, "too_close_to_tell": 1}}, "r²SCAN+rVV10 against rev-vdW-DF2": {"on_each_member's_sign": {"agree": 3, "disagree": 0}, "on_each_pair's_order": {"agree": 2, "disagree": 0, "too_close_to_tell": 1}, "mean_difference": -0.303, "mean_absolute_difference_as_percent_of_the_mean_size": 14.2, "mean_absolute_difference_in_changes_between_members_as_percent_of_their_mean_size": 41.2}, "optB88-vdW against rev-vdW-DF2": {"on_each_member's_sign": {"agree": 3, "disagree": 0}, "on_each_pair's_order": {"agree": 2, "disagree": 0, "too_close_to_tell": 1}, "mean_difference": -0.427, "mean_absolute_difference_as_percent_of_the_mean_size": 20.0, "mean_absolute_difference_in_changes_between_members_as_percent_of_their_mean_size": 31.3}, "BEEF-vdW against rev-vdW-DF2": {"on_each_member's_sign": {"agree": 3, "disagree": 0}, "on_each_pair's_order": {"agree": 3, "disagree": 0}, "mean_difference": 0.56, "mean_absolute_difference_as_percent_of_the_mean_size": 26.2, "mean_absolute_difference_in_changes_between_members_as_percent_of_their_mean_size": 46.3}}}, {"quantity": "the change of work function, in eV", "methods_and_checks": ["Plane-wave PAW DFT in VASP 6.6.1, at 0 K with no vibrations. rev-vdW-DF2 relaxed the structures, and r²SCAN+rVV10, optB88-vdW and BEEF-vdW are single points on those. These calculations missed our marks against measured monolayers, as their changes of work function are off by 69 to 87%, mostly too negative, and their energies are unchecked. A second, harder search of 55 random layers found a packing over 0.1 eV lower for 3 of them, by up to 0.3 eV (16%). It moved their changes of work function, which depend strongly on the packing, by about 0.14 eV (12%) on average, and by up to 1.6 eV."], "members": [{"member": "R–COOH → RCOO* + ½ H₂", "rev-vdW-DF2": -1.26, "r²SCAN+rVV10": -1.16, "optB88-vdW": -1.21, "BEEF-vdW": -1.08}, {"member": "R–PO(OH)₂ → RPO₃H* + ½ H₂", "rev-vdW-DF2": -1.06, "r²SCAN+rVV10": -1.0, "optB88-vdW": -1.0, "BEEF-vdW": -0.9}, {"member": "R–SH → RS* + ½ H₂", "rev-vdW-DF2": -1.87, "r²SCAN+rVV10": -1.81, "optB88-vdW": -1.83, "BEEF-vdW": -1.7}], "agreement": {"margin": 0.3, "all methods": {"on_each_member's_sign": {"agree": 3, "disagree": 0}, "on_each_pair's_order": {"agree": 2, "disagree": 0, "too_close_to_tell": 1}}, "r²SCAN+rVV10 against rev-vdW-DF2": {"on_each_member's_sign": {"agree": 3, "disagree": 0}, "on_each_pair's_order": {"agree": 2, "disagree": 0, "too_close_to_tell": 1}, "mean_difference": 0.0733, "mean_absolute_difference_as_percent_of_the_mean_size": 5.3, "mean_absolute_difference_in_changes_between_members_as_percent_of_their_mean_size": 4.9}, "optB88-vdW against rev-vdW-DF2": {"on_each_member's_sign": {"agree": 3, "disagree": 0}, "on_each_pair's_order": {"agree": 2, "disagree": 0, "too_close_to_tell": 1}, "mean_difference": 0.05, "mean_absolute_difference_as_percent_of_the_mean_size": 3.6, "mean_absolute_difference_in_changes_between_members_as_percent_of_their_mean_size": 2.5}, "BEEF-vdW against rev-vdW-DF2": {"on_each_member's_sign": {"agree": 3, "disagree": 0}, "on_each_pair's_order": {"agree": 2, "disagree": 0, "too_close_to_tell": 1}, "mean_difference": 0.17, "mean_absolute_difference_as_percent_of_the_mean_size": 12.2, "mean_absolute_difference_in_changes_between_members_as_percent_of_their_mean_size": 2.5}}}]}